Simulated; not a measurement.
{"reaction": "ScClF2 + HF → ScF3 + HCl", "what": "Protolysis in the gas: the F of HF takes the place of Cl on Sc, and that leaves with its H.", "about": "One reaction of two uncharged molecules in the gas. The first is a precursor for atomic layer or chemical vapour deposition, a fragment of one or the product of its earlier exchanges, and the other a co-reactant, etchant, by-product or radical that it may meet. Such reactions run where doses overlap, and are only analogues of those on a surface. The reaction was listed by rule, so the same pair may react faster in another way, and its molecules may never have been made. Each is taken as a monomer, though some, such as BH3 and many of Al's, dimerise. Formulas show which atoms are joined, and no multiple bonds.", "method": {"program": "PySCF 2.15.1, in Gaussian basis sets with density fitting. Elements beyond Kr have scalar-relativistic core potentials, and lighter ones no relativity.", "search": "The learned potential OrbMol-v2 searched each molecule's shapes, conformers and spins. It sought the path from random guesses with the bonds half made, and by drawing the free molecules together, and followed each saddle down on both sides. Isomers of one complex are taken to interconvert freely.", "structures": "The lowest few forms of each molecule and the lowest path's saddles were relaxed in ωB97X-D3(BJ), in def2-TZVP with def2-SVP on C and H. So were that path's intermediates, and the reactants' complex and the deepest one where the potential binds them by over 34 kJ/mol, in one whole spin. That functional also gave the harmonic vibrations (by finite differences), the dipoles, the Mayer bond orders and the Hirshfeld charges, whose free atoms are spherical, spin-restricted Hartree–Fock ones.", "energies": "Single points on those structures in def2-TZVPD, with no counterpoise correction. ωB97M-V is the main method, and each molecule has the spin that is lowest in it. Open shells are unrestricted, and so is a singlet saddle, pair's complex or molecule with a partly filled d shell, where ωB97X-D3(BJ) finds that lower. Those states were tested for stability only in that functional, from which the others start. The d⁰ molecules of Cr, Ru and Os were tested too, unless a doubt says otherwise, but are taken as open shells only where all four functionals prefer that by 8 kJ/mol or more, since exact exchange favours it. Other singlet molecules are restricted and untested. r²SCAN has no exact exchange, and usually puts barriers too low. Spin–orbit coupling is left out, but for the levels of free O, OH and halogen atoms, which are from separate first-order PBE0 runs in our DFT code.", "CCSD(T)": "On restricted Hartree–Fock orbitals with a frozen core, in def2-TZVPP, plus MP2's change on going to def2-QZVPP. It isn't extrapolated to a complete basis. Transition metals' outer s and p shells, and the d shells of Ga to Br and In to I, are correlated in these valence bases with no counterpoise correction, which overbinds their saddles and complexes (by up to 26 kJ/mol, or 39%, in a few tests in MP2).", "thermal_terms": "Ideal gases at 1 bar, of rigid rotors with unscaled harmonic vibrations, each in one conformer. The entropy of modes under about 100 cm⁻¹ is damped by Grimme's formula. All the methods share these terms.", "rates": "Transition-state theory from the free reactants over each saddle, with Eckart's tunnelling. That is in series with their meeting, as hard spheres 5 Å across, and with the products' parting, by detailed balance with such a meeting (or for a single product, with its falling apart at kT/h). They're forward rates, in the limit of high pressure, with any complex in a steady state. An error of 10 kJ/mol changes one eightfold at 300 °C. The shared entropies' error can be tenfold too, and isn't in the spread."}, "known_errors": ["Against measurements on small molecules, ωB97M-V missed three of our five marks. Its reaction enthalpies are off by 7 kJ/mol on average (8%) in 27 cases with no transition metal, which passed, and by 20 (24%) in 14 with one, which missed. Its 16 rates of abstraction are off threefold on average, which passed. Its 12 other rates are off twentyfold, and their changes between like cases by 106%, which missed. The worst are its only two of transition metals: Ti(NMe2)4 with NH3 is ten million times too slow, for no known reason, and Fe(CO)4 with H2, which changes spin, 20,000 times too fast. Its 20 activation energies are off by 7 kJ/mol (42%), which missed. In that order CCSD(T), which lacks that Ti case, is off by 6%, 16%, elevenfold, eightfold and 21%. Four more cases have no calculated rate. Nearly all the rates are of silanes and germanes, and none is of Mo, W, Ru, Rh or Ir, nor of an exchange between centres, a silylation, an addition to an oxo or a transfer of O.", "In 47 random cases with a rate, most of them small, a separate search from other random starts gave one over ten times higher in 1 (2%), by 300,000 times, and over ten times lower in 2.", "DFT refines only the potential's lowest saddle for a stage, unless that fails. "], "molecules": {"ScClF2": {"spin": "singlet", "reacting_bonds": ["Sc–Cl 2.30 Å, order 1.00"], "charges_e": ["Sc +0.90"], "dipole_D": 0.57, "symmetry_number": 2}, "HF": {"spin": "singlet", "reacting_bonds": ["H–F 0.93 Å, order 0.97"], "dipole_D": 1.9, "symmetry_number": 1}, "ScF3": {"spin": "singlet", "reacting_bonds": ["Sc–F 1.85 Å, order 0.88"], "charges_e": ["Sc +0.99"], "dipole_D": 0.05, "symmetry_number": 6}, "HCl": {"spin": "singlet", "reacting_bonds": ["H–Cl 1.28 Å, order 0.99"], "dipole_D": 1.26, "symmetry_number": 1}}, "reaction_enthalpy_at_298_K_kJ_mol": {"ωB97M-V": -16.9, "PW6B95-D3(BJ)": -15.2, "PBE0-D3(BJ)": -12.5, "r²SCAN-D4": -17.2, "CCSD(T)": -11.3, "range": "5.9 kJ/mol, 40% of their mean size", "signs": "agree"}, "of_which_zero_point_kJ_mol": -4.9, "reaction_entropy_at_298_K_J_mol_K": -6.9, "ωB97M-V_reaction_free_energy_at_1_bar_kJ_mol": {"100 °C": -14.4, "200 °C": -13.8, "300 °C": -13.2, "400 °C": -12.6}, "paths": [{"whole_spin": "singlet", "tries": 64, "path": "The lowest found. A lower one may exist.", "stages": [{"no_barrier": "On the potential the free products can fall together into the reactants' complex with no barrier. ωB97X-D3(BJ) single points at 20 places on that approach, from +0 to -81 kJ/mol over those molecules in their lowest spins, show none over 4 kJ/mol, though one between two of them wouldn't show, and that functional and basis tend to bind more than ωB97M-V does."}], "lowest_complexes_found": [{"what": "the reactants' complex", "enthalpy_over_the_free_reactants_at_298_K_kJ_mol": {"ωB97M-V": -77.9, "PW6B95-D3(BJ)": -74.6, "PBE0-D3(BJ)": -77.5, "r²SCAN-D4": -83.7, "range": "9.1 kJ/mol, 12% of their mean size", "signs": "agree"}, "entropy_at_298_K_J_mol_K": -130.1, "parting": ["Sc–Cl 2.39 Å, order 0.79", "H–F 0.98 Å, order 0.79"], "forming": ["Sc–F 2.20 Å, order 0.29", "H–Cl 2.02 Å, order 0.16"], "charge_on_the_first_reactants_atoms_e": -0.1}]}], "rates": {"no_saddle": "The methods enter only by the reaction's free energy, so their agreement says nothing of the rate's error.", "°C": [100, 200, 300, 400], "log10_rate_constant_cm3_per_molecule_and_s": {"ωB97M-V": [-9.3, -9.2, -9.2, -9.2], "PW6B95-D3(BJ)": [-9.3, -9.2, -9.2, -9.2], "PBE0-D3(BJ)": [-9.3, -9.3, -9.3, -9.3], "r²SCAN-D4": [-9.3, -9.2, -9.2, -9.2], "CCSD(T)": [-9.3, -9.3, -9.3, -9.3], "range": [0.0, 0.1, 0.1, 0.1]}, "ωB97M-V_log10_chance_per_collision": [0.0, 0.0, 0.0, -0.1], "ωB97M-V_limited_at_300_°C_by": "the reactants' meeting, so this is only a ceiling, and the need to line up can make the real rate far lower"}, "run_times": ["search over shapes, conformers and spins, with the learned potential OrbMol-v2, 4 runs (2 to 4 atoms): 10 to 15 s each on 4 vCPUs (AMD EPYC, Intel Xeon).", "ωB97X-D3(BJ) relaxations and vibrations, and single points in four functionals, in PySCF, 4 runs (2 to 4 atoms): 8 to 87 s each on 4 vCPUs (AMD EPYC, Intel Xeon).", "search for a reaction's path, with the learned potential OrbMol-v2 (6 atoms): 139 s on 16 vCPUs (AMD EPYC).", "ωB97X-D3(BJ) single points along a path, in PySCF (6 atoms): 130 s on 8 vCPUs (AMD EPYC).", "ωB97X-D3(BJ) relaxation of a complex, its vibrations, and single points in four functionals, in PySCF (6 atoms): 166 s on 8 vCPUs (AMD EPYC).", "CCSD(T) in a triple-zeta basis, and MP2 in that and a quadruple-zeta one, in PySCF, 4 runs (2 to 4 atoms): 4 to 231 s each on 4 vCPUs (AMD EPYC, Intel Xeon)."]}